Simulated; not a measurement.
{"series": "Diffusion of the host's own atoms along grain boundaries of Nb (bcc)", "what_changes": "the boundary", "about": "These values are gathered from the members' own records, and the series may have further members that aren't given here. A pair of members is compared in the methods that have both. The methods disagree on it if two put it in opposite orders, each by more than any stated margin, and it's otherwise too close to tell if one is within that margin. Signs are counted likewise. A percentage is null where the mean size is within the margin. Agreement between methods doesn't show that they're right.", "quantities": [{"quantity": "activation energy in the easiest direction, in eV", "methods_and_checks": ["r²SCAN forms and saddles in the DFT code, from a learned potential's search, with the other methods as single points on those structures, scaled to their own lattices. They're at 0 K, with one defect in a small periodic cell. Each activation energy counts from the lowest state in its own cell, so a boundary that binds the mover can have a higher one than the crystal and still carry more. H, B, C, N and O were made to travel only as interstitials. This sort missed its lab check, of activation energies in metals. Differences between guests in one metal were off by 0.41 eV, or 148% of their measured size. Differences between metals' self-diffusion were off by 0.50 eV, or 54% of their measured size. Most guests' measurements are of the triple product, which includes segregation, and were compared with the route's top over the guest in the perfect crystal. The median of three of our higher-energy boundaries stood for a polycrystal. Each was taken in its easiest direction, though a real polycrystal needs the harder ones too."], "members": [{"member": "Σ3 (112)[1-10] symmetric tilt boundary", "r²SCAN": 2.93, "PBEsol": 2.93, "RPBE": 2.7}, {"member": "Σ5 (310)[001] symmetric tilt boundary", "note": "For the Nb vacancy, at the boundary: in its lowest form the two sides have sheared by 0.4 Å, which one defect couldn't do to a wide boundary, so its energy depends on the cell's coverage. For the Nb interstitial, at the boundary: in its lowest form the two sides have sheared by 0.6 Å, which one defect couldn't do to a wide boundary, so its energy depends on the cell's coverage.", "r²SCAN": 0.15, "PBEsol": 0.39, "RPBE": 0.25}, {"member": "Σ9 (114)[1-10] symmetric tilt boundary", "note": "For the Nb interstitial, at the boundary: in this narrow cell it can travel through its periodic image, by a closed row of displaced atoms or by leaving a part of itself behind, which is no lone defect's route. Such forms, and the hops whose proposed paths do so, were set aside. For the Nb interstitial, at the boundary: in its lowest form the two sides have sheared by 0.4 Å, which one defect couldn't do to a wide boundary, so its energy depends on the cell's coverage.", "r²SCAN": 1.35, "PBEsol": 1.25, "RPBE": 1.17}, {"member": "Σ5 (210)[001] symmetric tilt boundary", "note": "For the Nb interstitial, at the boundary: in its lowest form the two sides have sheared by 0.5 Å, which one defect couldn't do to a wide boundary, so its energy depends on the cell's coverage.", "r²SCAN": 0.66, "PBEsol": 0.8, "RPBE": 0.65}], "agreement": {"margin": 0.05, "all methods": {"on_each_member's_sign": {"agree": 4, "disagree": 0}, "on_each_pair's_order": {"agree": 6, "disagree": 0}}, "PBEsol against r²SCAN": {"on_each_member's_sign": {"agree": 4, "disagree": 0}, "on_each_pair's_order": {"agree": 6, "disagree": 0}, "mean_difference": 0.07, "mean_absolute_difference_as_percent_of_the_mean_size": 9.4, "mean_absolute_difference_in_changes_between_members_as_percent_of_their_mean_size": 12.8}, "RPBE against r²SCAN": {"on_each_member's_sign": {"agree": 4, "disagree": 0}, "on_each_pair's_order": {"agree": 6, "disagree": 0}, "mean_difference": -0.08, "mean_absolute_difference_as_percent_of_the_mean_size": 10.2, "mean_absolute_difference_in_changes_between_members_as_percent_of_their_mean_size": 12.8}}}, {"quantity": "activation energy in the easiest direction less the perfect crystal's, in eV", "methods_and_checks": ["r²SCAN forms and saddles in the DFT code, from a learned potential's search, with the other methods as single points on those structures, scaled to their own lattices. They're at 0 K, with one defect in a small periodic cell. Each activation energy counts from the lowest state in its own cell, so a boundary that binds the mover can have a higher one than the crystal and still carry more. H, B, C, N and O were made to travel only as interstitials. This sort missed its lab check, of activation energies in metals. Differences between guests in one metal were off by 0.41 eV, or 148% of their measured size. Differences between metals' self-diffusion were off by 0.50 eV, or 54% of their measured size. Most guests' measurements are of the triple product, which includes segregation, and were compared with the route's top over the guest in the perfect crystal. The median of three of our higher-energy boundaries stood for a polycrystal. Each was taken in its easiest direction, though a real polycrystal needs the harder ones too."], "members": [{"member": "Σ3 (112)[1-10] symmetric tilt boundary", "r²SCAN": -0.29, "PBEsol": -0.33, "RPBE": -0.37}, {"member": "Σ5 (310)[001] symmetric tilt boundary", "note": "For the Nb vacancy, at the boundary: in its lowest form the two sides have sheared by 0.4 Å, which one defect couldn't do to a wide boundary, so its energy depends on the cell's coverage. For the Nb interstitial, at the boundary: in its lowest form the two sides have sheared by 0.6 Å, which one defect couldn't do to a wide boundary, so its energy depends on the cell's coverage.", "r²SCAN": -3.07, "PBEsol": -2.87, "RPBE": -2.82}, {"member": "Σ9 (114)[1-10] symmetric tilt boundary", "note": "For the Nb interstitial, at the boundary: in this narrow cell it can travel through its periodic image, by a closed row of displaced atoms or by leaving a part of itself behind, which is no lone defect's route. Such forms, and the hops whose proposed paths do so, were set aside. For the Nb interstitial, at the boundary: in its lowest form the two sides have sheared by 0.4 Å, which one defect couldn't do to a wide boundary, so its energy depends on the cell's coverage.", "r²SCAN": -1.87, "PBEsol": -2.01, "RPBE": -1.91}, {"member": "Σ5 (210)[001] symmetric tilt boundary", "note": "For the Nb interstitial, at the boundary: in its lowest form the two sides have sheared by 0.5 Å, which one defect couldn't do to a wide boundary, so its energy depends on the cell's coverage.", "r²SCAN": -2.56, "PBEsol": -2.46, "RPBE": -2.42}], "agreement": {"margin": 0.05, "all methods": {"on_each_member's_sign": {"agree": 4, "disagree": 0}, "on_each_pair's_order": {"agree": 6, "disagree": 0}}, "PBEsol against r²SCAN": {"on_each_member's_sign": {"agree": 4, "disagree": 0}, "on_each_pair's_order": {"agree": 6, "disagree": 0}, "mean_difference": 0.03, "mean_absolute_difference_as_percent_of_the_mean_size": 6.2, "mean_absolute_difference_in_changes_between_members_as_percent_of_their_mean_size": 12.8}, "RPBE against r²SCAN": {"on_each_member's_sign": {"agree": 4, "disagree": 0}, "on_each_pair's_order": {"agree": 6, "disagree": 0}, "mean_difference": 0.0675, "mean_absolute_difference_as_percent_of_the_mean_size": 6.5, "mean_absolute_difference_in_changes_between_members_as_percent_of_their_mean_size": 13.0}}}]}